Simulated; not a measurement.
{"material": "P2₁/m ZrS₃(001) on P-1 CaGe₂O₅(10-1)", "family": "junctions of semiconductors and insulators", "design": {"substrate": "CaGe2O5", "film": "ZrS3", "fit": 1}, "method": "One abrupt interface between two stoichiometric slabs in vacuum, at 0 K, with the film strained to the substrate. Indices are on the axes of each space group's standard setting. Each crystal was relaxed beforehand in r²SCAN+rVV10 in VASP. The learned potential PET-MAD ranked its faces and endings, and with D3 chose the arrangement, and but for magnetic metals and some other magnets set the film's thinning and inner displacements and each slab's far face, which DFT holds as they are. r²SCAN+rVV10 in our DFT code (PAW, 480 eV, dipole correction) relaxed up to 6 Å on each side of the interface, and the same atoms of each slab alone, for up to three pairs of endings. The values are those of the pair with the highest work of separation less the cost of its two cuts, which is the potential's less what the bare slabs gain in DFT. Band edges are those of the unstrained bulk crystals in HSE06, plus any spin–orbit shift from r²SCAN in VASP, lined up by the atoms' potentials in each slab's middle, and followed to the interface along any field there.", "check_against_measurements": {"summary": "The valence offsets were compared with published measurements on 103 pairs, whatever face was measured, and the conduction offsets on 40, many of them derived from measured gaps. They were 0.91 and 0.93 eV off (root mean square). Half of the valence offsets were within 0.38 eV, but 19 missed by over 1 eV, and the worst by 3.9 eV. Sorted afterwards, those with a face that is said to be made neutral by a partly filled plane, or with a warning of a field, did no better than predicting no change, and those with a gap of over 6 eV were about 1.2 eV off. The work and the dipole are unchecked. About a fifth of the library was added after this comparison: most of its magnets, ordered alloys and semimetals, every crystal of over 24 atoms, and those with Pr, Nd or a noble gas.", "properties": {"valence offset": {"bar": "missed, with a mean error in a change of 0.92 eV, against a bar of 0.35 and 1.76 for predicting no change", "least_change_taken_as_resolved": "0.95 eV"}, "conduction offset": {"bar": "missed, with a mean error in a change of 0.70 eV, against a bar of 0.35 and 1.42 for predicting no change", "least_change_taken_as_resolved": "0.95 eV"}}}, "warnings": ["Nothing tests how far the two crystals would react in time, or whether this interface could be grown. Other faces, endings or oxygen contents can give very different values."], "caution": "Some of these results are doubtful; see the notes after them.", "substrate": {"formula": "CaGe2O5", "space_group": "P-1", "lattice_lengths_A": [5.413, 5.526, 6.858], "face": "(10-1)", "cells_in_the_ending": 1, "outer_planes_before_relaxing": "O₂, Ca at 0.4 Å, Ge at 0.9 Å, Ca at 1.4 Å", "on_the_relaxed_bare_face": "each element's outermost atom lies at a depth of 0.0 Å for O, 0.5 Å for Ca and 0.9 Å for Ge", "hse06_gap_eV": 4.67, "r2scan_rvv10_gap_without_spin_orbit_coupling_eV": 3.48, "spin_orbit_coupling_included": true, "bare_ionisation_energy_eV": 6.64, "bare_electron_affinity_eV": 1.97}, "film": {"formula": "ZrS3", "space_group": "P2_1/m", "lattice_lengths_A": [5.143, 3.637, 9.022], "face": "(001)", "cells_in_the_ending": 1, "outer_planes_before_relaxing": "S₂, Zr at 1.6 Å, S at 2.5 Å", "on_the_relaxed_bare_face": "each element's outermost atom lies at a depth of 0.0 Å for S and 1.6 Å for Zr", "note": "The lattice lengths are the unstrained crystal's, and the bare levels the strained film's.", "hse06_gap_eV": 1.97, "r2scan_rvv10_gap_without_spin_orbit_coupling_eV": 1.43, "spin_orbit_coupling_included": true, "bare_ionisation_energy_eV": 6.67, "bare_electron_affinity_eV": 4.7}, "fit": "4 cells of ZrS₃(001) on 2 of CaGe₂O₅(10-1), with [010] along [111], in 78.1 Å² and 224 atoms; the film is strained by +4.4% and +0.0% in the plane and −1.0% along its normal", "values": {"valence_offset_eV": -0.01, "conduction_offset_eV": -2.71, "work_of_separation_J_per_m2": 0.35, "shortest_distance_across_A": 2.86, "interface_dipole_eV": 0.01, "alignment": "between types I and II, as the two valence edges are nearly level"}, "standard_errors": {}, "definitions": {"valence_offset_eV": "The film's valence edge less the substrate's.", "conduction_offset_eV": "The film's conduction edge less the substrate's.", "work_of_separation_J_per_m2": "The energy to part the interface into two relaxed slabs, with the film still strained.", "shortest_distance_across_A": "The shortest distance between an atom of the substrate and one of the film.", "interface_dipole_eV": "How far joining raises the film's levels against the substrate's, from where a common vacuum level puts them."}, "search": ["the learned potential PET-MAD, with D3's dispersion, relaxed 32 placings of 2 pairs of endings, and has a work of separation of 0.45 J/m² for this one", "CaGe₂O₅ ends, before relaxing and in one cell of its face, in O₂, Ca at 0.4 Å, Ge at 0.9 Å, Ca at 1.4 Å", "ZrS₃ ends, before relaxing and in one cell of its face, in S₂, Zr at 1.6 Å, S at 2.5 Å"], "other_endings": ["in the same DFT with CaGe₂O₅ ending in O₃, Ge at 0.7 Å, Ge at 1.0 Å, Ge at 1.3 Å, which ranks 0.10 J/m² behind: valence offset +2.36 eV, conduction offset −0.34 eV, dipole −0.05 eV and work of separation 0.25 J/m², with a bare ionisation energy of 9.07 eV for CaGe₂O₅ and S–O nearest across (its joined cell's furthest atom, of O, moved 1.28 Å; less sure, for a rearranged joined cell)"], "bonding": "shortest distance across 2.86 Å (S–O, the film's atom first); contacts within 1.17 times their covalent radii and 0.7 Å of both atoms' shortest: S–Ca 2.6 per nm² at 2.94–3.28 Å", "structure": {"cell_A": [[2.176, 7.068, 0.0], [-11.051, 0.0, 0.0], [0.0, 0.0, 57.6]], "symbols": "O O O Ge Ge Ge O O O O O Ca Ge Ca O O O O O Ge Ge Ge O O O O O Ca Ge Ca O O O O O Ge Ge Ge O O O O O Ca Ge Ca O O O O O Ge Ge Ge O O O O O Ca Ge Ca O O O O O Ge Ge Ge O O O O O Ca Ge Ca O O O O O Ge Ge Ge O O O O O Ca Ge Ca O O O O O Ge Ge Ge O O O O O Ca Ge Ca O O O O O Ge Ge Ge O O O O O Ca Ge Ca O O S S Zr S S Zr S S S S Zr S S Zr S S S S Zr S S Zr S S S S Zr S S Zr S S S S Zr S S Zr S S S S Zr S S Zr S S S S Zr S S Zr S S S S Zr S S Zr S S S S Zr S S Zr S S S S Zr S S Zr S S S S Zr S S Zr S S S S Zr S S Zr S S", "substrate_atoms": 128, "positions_from_the_learned_potential_A": [[0.77, 5.58, 6.83], [-2.62, 1.13, 6.99], [-2.12, 5.85, 6.95], [-0.58, 6.49, 7.47], [-3.42, 5.04, 7.83], [-1.44, 2.23, 7.8], [0.04, 3.05, 7.68], [-0.8, 1.01, 8.96], [-2.72, 3.45, 8.36], [-0.8, 6.5, 9.24], [1.68, 5.49, 9.48], [-4.27, 1.93, 9.49], [0.74, 6.97, 10.25], [-2.01, 5.14, 10.77], [-2.43, 1.23, 11.02], [-5.27, 0.24, 11.09], [-3.53, 3.44, 11.49], [0.16, 5.8, 11.69], [-0.84, 3.25, 11.62], [0.55, 4.15, 12.17], [-2.29, 2.27, 12.49], [-5.13, 0.4, 12.81], [-3.73, 1.3, 13.33], [-2.58, 5.82, 13.35], [-1.04, 1.14, 13.47], [0.69, 4.28, 13.92], [-2.24, 3.32, 13.99], [-0.37, 6.53, 14.3], [-3.17, 4.64, 14.81], [-0.45, 2.76, 15.31], [1.42, 5.97, 15.63], [-1.51, 5.01, 15.7], [-1.95, 1.08, 16.14], [-3.76, 3.47, 16.27], [-4.79, 0.92, 16.28], [-3.39, 1.82, 16.8], [1.47, 7.02, 17.12], [-1.37, 5.14, 17.44], [0.04, 6.05, 17.96], [-1.0, 3.5, 17.97], [-2.81, 5.89, 18.1], [-3.25, 1.96, 18.54], [-0.65, 0.99, 18.61], [1.22, 4.21, 18.93], [-1.6, 2.29, 19.44], [-4.37, 0.4, 19.89], [-2.56, 3.58, 20.26], [0.05, 2.75, 20.3], [-3.79, 5.72, 20.75], [-2.11, 1.09, 20.81], [-1.08, 5.58, 20.88], [0.29, 6.52, 21.43], [-2.52, 4.57, 21.75], [0.22, 2.86, 22.03], [-3.89, 3.58, 22.67], [-4.58, 0.98, 22.07], [-1.22, 3.5, 22.79], [0.39, 6.69, 23.14], [-2.5, 5.58, 23.23], [-2.61, 1.74, 23.72], [-5.21, 0.22, 23.58], [-0.72, 5.38, 24.53], [-0.74, 1.33, 24.82], [-4.02, 0.25, 24.87], [-4.76, 5.58, 6.83], [-8.14, 1.13, 6.99], [-7.64, 5.85, 6.95], [-6.11, 6.49, 7.47], [-8.94, 5.04, 7.83], [-6.96, 2.23, 7.8], [-5.49, 3.05, 7.68], [-6.33, 1.01, 8.96], [-8.25, 3.45, 8.36], [-6.33, 6.5, 9.24], [-3.84, 5.49, 9.48], [-9.8, 1.93, 9.49], [-4.79, 6.97, 10.25], [-7.54, 5.14, 10.77], [-7.96, 1.23, 11.02], [-10.79, 0.24, 11.09], [-9.05, 3.44, 11.49], [-5.36, 5.8, 11.69], [-6.37, 3.25, 11.62], [-4.97, 4.15, 12.17], [-7.81, 2.27, 12.49], [-10.66, 0.4, 12.81], [-9.25, 1.3, 13.33], [-8.11, 5.82, 13.35], [-6.57, 1.14, 13.47], [-4.83, 4.28, 13.92], [-7.76, 3.32, 13.99], [-5.89, 6.53, 14.3], [-8.7, 4.64, 14.81], [-5.98, 2.76, 15.31], [-4.1, 5.97, 15.63], [-7.03, 5.01, 15.7], [-7.47, 1.08, 16.14], [-9.29, 3.47, 16.27], [-10.32, 0.92, 16.28], [-8.91, 1.82, 16.8], [-4.05, 7.02, 17.12], [-6.9, 5.14, 17.44], [-5.49, 6.05, 17.96], [-6.52, 3.5, 17.97], [-8.33, 5.89, 18.1], [-8.77, 1.96, 18.54], [-6.18, 0.99, 18.61], [-4.31, 4.21, 18.93], [-7.09, 2.35, 19.47], [-9.96, 0.49, 19.96], [-8.07, 3.67, 20.26], [-5.51, 2.77, 20.4], [1.76, 5.79, 20.79], [-7.65, 1.17, 20.93], [-6.67, 5.83, 21.0], [-5.15, 6.57, 21.4], [-8.05, 4.74, 21.76], [-5.35, 2.7, 22.21], [-9.44, 3.7, 22.63], [-10.36, 1.18, 22.37], [-6.76, 3.8, 22.69], [-4.84, 6.76, 23.15], [-8.15, 5.73, 23.39], [-8.11, 1.92, 23.5], [-10.7, 0.32, 23.97], [-6.18, 5.4, 24.39], [-5.88, 1.92, 23.88], [-9.14, 0.43, 24.81], [-6.52, 3.45, 50.76], [-9.53, 4.59, 50.77], [-0.0, 3.13, 49.21], [-8.56, 2.25, 48.32], [0.54, 4.9, 47.36], [-8.02, 4.02, 46.48], [-9.55, 2.57, 44.94], [-7.59, 1.93, 44.92], [0.69, 4.83, 41.9], [-8.4, 4.18, 41.89], [-9.92, 2.73, 40.35], [-7.43, 1.85, 39.47], [-9.38, 4.5, 38.5], [-6.89, 3.62, 37.63], [-8.42, 2.17, 36.08], [-0.39, 3.3, 36.06], [-9.23, 4.43, 33.05], [-7.27, 3.78, 33.04], [-8.79, 2.33, 31.49], [-0.25, 3.19, 30.6], [-8.25, 4.09, 29.66], [0.32, 4.97, 28.79], [-7.29, 1.78, 27.23], [0.77, 2.92, 27.2], [-1.54, 1.68, 50.76], [-4.55, 2.82, 50.77], [-6.07, 1.37, 49.21], [-3.58, 0.48, 48.32], [-5.53, 3.13, 47.36], [-3.04, 2.25, 46.48], [-4.57, 0.81, 44.94], [-2.61, 0.17, 44.92], [-5.38, 3.06, 41.9], [-3.41, 2.41, 41.89], [-4.94, 0.97, 40.35], [-2.45, 0.08, 39.47], [-4.4, 2.74, 38.5], [-1.91, 1.85, 37.63], [-3.44, 0.41, 36.08], [-6.46, 1.53, 36.06], [-4.25, 2.66, 33.05], [-2.28, 2.01, 33.04], [-3.81, 0.57, 31.49], [-6.31, 1.45, 30.63], [-3.26, 2.33, 29.63], [-5.76, 3.2, 28.8], [-0.09, 7.0, 27.2], [-5.32, 1.17, 27.26], [-5.43, 6.98, 50.76], [-10.62, 1.05, 50.77], [1.08, 6.67, 49.21], [-7.48, 5.78, 48.32], [-0.55, 1.36, 47.36], [-9.11, 0.48, 46.48], [-8.46, 6.11, 44.94], [-6.5, 5.47, 44.92], [-0.4, 1.29, 41.9], [-9.48, 0.65, 41.89], [-8.84, 6.27, 40.35], [-6.35, 5.38, 39.47], [-10.47, 0.97, 38.5], [-7.98, 0.08, 37.63], [-7.34, 5.71, 36.08], [0.7, 6.83, 36.06], [-10.32, 0.89, 33.05], [-8.35, 0.25, 33.04], [-7.71, 5.87, 31.49], [0.87, 6.77, 30.6], [-9.34, 0.57, 29.64], [-0.77, 1.44, 28.73], [-6.26, 5.29, 27.27], [1.88, 6.39, 27.26], [-0.45, 5.22, 50.76], [-3.46, 6.36, 50.77], [-4.98, 4.9, 49.21], [-2.49, 4.02, 48.32], [-4.44, 6.67, 47.36], [-1.95, 5.78, 46.48], [-3.48, 4.34, 44.94], [-1.52, 3.7, 44.92], [-4.29, 6.59, 41.9], [-2.33, 5.95, 41.89], [-3.85, 4.5, 40.35], [-1.36, 3.62, 39.47], [-3.31, 6.27, 38.5], [-0.82, 5.38, 37.63], [-2.35, 3.94, 36.08], [-5.37, 5.07, 36.06], [-3.16, 6.19, 33.05], [-1.2, 5.55, 33.04], [-2.73, 4.1, 31.49], [-5.21, 5.0, 30.6], [-2.18, 5.87, 29.64], [-4.67, 6.79, 28.78], [-1.2, 3.56, 27.15], [-4.26, 4.7, 27.17]], "relaxed_positions_A": [[0.77, 5.58, 6.83], [-2.62, 1.13, 6.99], [-2.12, 5.85, 6.95], [-0.58, 6.49, 7.47], [-3.42, 5.04, 7.83], [-1.44, 2.23, 7.8], [0.04, 3.05, 7.68], [-0.8, 1.01, 8.96], [-2.72, 3.45, 8.36], [-0.8, 6.5, 9.24], [1.68, 5.49, 9.48], [-4.27, 1.93, 9.49], [0.74, 6.97, 10.25], [-2.01, 5.14, 10.77], [-2.43, 1.23, 11.02], [-5.27, 0.24, 11.09], [-3.53, 3.44, 11.49], [0.16, 5.8, 11.69], [-0.84, 3.25, 11.62], [0.55, 4.15, 12.17], [-2.29, 2.27, 12.49], [-5.13, 0.4, 12.81], [-3.73, 1.3, 13.33], [-2.58, 5.82, 13.35], [-1.04, 1.14, 13.47], [0.69, 4.28, 13.92], [-2.24, 3.32, 13.99], [-0.37, 6.53, 14.3], [-3.17, 4.64, 14.81], [-0.45, 2.76, 15.31], [1.42, 5.97, 15.63], [-1.51, 5.01, 15.7], [-1.95, 1.08, 16.14], [-3.76, 3.47, 16.27], [-4.79, 0.92, 16.28], [-3.39, 1.82, 16.8], [1.47, 7.02, 17.12], [-1.37, 5.14, 17.44], [0.04, 6.05, 17.96], [-1.0, 3.5, 17.97], [-2.81, 5.89, 18.1], [-3.25, 1.96, 18.54], [-0.65, 0.99, 18.61], [1.22, 4.21, 18.93], [-1.6, 2.3, 19.42], [-4.37, 0.41, 19.88], [-2.56, 3.58, 20.27], [0.06, 2.75, 20.3], [-3.79, 5.72, 20.75], [-2.1, 1.1, 20.82], [-1.09, 5.58, 20.87], [0.29, 6.53, 21.41], [-2.54, 4.58, 21.74], [0.21, 2.86, 22.02], [-3.9, 3.59, 22.67], [-4.58, 0.98, 22.08], [-1.22, 3.51, 22.8], [0.37, 6.68, 23.12], [-2.51, 5.59, 23.23], [-2.6, 1.72, 23.64], [-5.21, 0.22, 23.59], [-0.71, 5.36, 24.46], [-0.78, 1.25, 24.88], [-4.02, 0.24, 24.88], [-4.76, 5.58, 6.83], [-8.14, 1.13, 6.99], [-7.64, 5.85, 6.95], [-6.11, 6.49, 7.47], [-8.94, 5.04, 7.83], [-6.96, 2.23, 7.8], [-5.49, 3.05, 7.68], [-6.33, 1.01, 8.96], [-8.25, 3.45, 8.36], [-6.33, 6.5, 9.24], [-3.84, 5.49, 9.48], [-9.8, 1.93, 9.49], [-4.79, 6.97, 10.25], [-7.54, 5.14, 10.77], [-7.96, 1.23, 11.02], [-10.79, 0.24, 11.09], [-9.05, 3.44, 11.49], [-5.36, 5.8, 11.69], [-6.37, 3.25, 11.62], [-4.97, 4.15, 12.17], [-7.81, 2.27, 12.49], [-10.66, 0.4, 12.81], [-9.25, 1.3, 13.33], [-8.11, 5.82, 13.35], [-6.57, 1.14, 13.47], [-4.83, 4.28, 13.92], [-7.76, 3.32, 13.99], [-5.89, 6.53, 14.3], [-8.7, 4.64, 14.81], [-5.98, 2.76, 15.31], [-4.1, 5.97, 15.63], [-7.03, 5.01, 15.7], [-7.47, 1.08, 16.14], [-9.29, 3.47, 16.27], [-10.32, 0.92, 16.28], [-8.91, 1.82, 16.8], [-4.05, 7.02, 17.12], [-6.9, 5.14, 17.44], [-5.49, 6.05, 17.96], [-6.52, 3.5, 17.97], [-8.33, 5.89, 18.1], [-8.77, 1.96, 18.54], [-6.18, 0.99, 18.61], [-4.31, 4.21, 18.93], [-7.08, 2.36, 19.45], [-9.96, 0.49, 19.94], [-8.07, 3.67, 20.26], [-5.51, 2.78, 20.41], [1.77, 5.8, 20.79], [-7.64, 1.18, 20.95], [-6.68, 5.85, 21.03], [-5.14, 6.58, 21.39], [-8.06, 4.74, 21.76], [-5.35, 2.7, 22.21], [-9.44, 3.7, 22.63], [-10.38, 1.19, 22.41], [-6.77, 3.8, 22.69], [-4.84, 6.75, 23.15], [-8.17, 5.72, 23.41], [-8.11, 1.89, 23.42], [-10.7, 0.32, 24.0], [-6.18, 5.38, 24.33], [-5.89, 1.92, 23.89], [-9.13, 0.44, 24.83], [-6.49, 3.43, 50.77], [-9.51, 4.57, 50.78], [0.02, 3.12, 49.22], [-8.54, 2.23, 48.33], [0.57, 4.88, 47.37], [-7.99, 4.0, 46.49], [-9.53, 2.56, 44.95], [-7.56, 1.92, 44.93], [0.72, 4.81, 41.91], [-8.37, 4.16, 41.9], [-9.9, 2.72, 40.35], [-7.41, 1.83, 39.48], [-9.36, 4.49, 38.51], [-6.87, 3.6, 37.64], [-8.4, 2.16, 36.09], [-0.36, 3.28, 36.07], [-9.2, 4.41, 33.05], [-7.24, 3.76, 33.05], [-8.77, 2.32, 31.5], [-0.22, 3.18, 30.62], [-8.22, 4.08, 29.66], [0.35, 4.96, 28.81], [-7.25, 1.74, 27.21], [0.79, 2.91, 27.21], [-1.51, 1.66, 50.77], [-4.52, 2.8, 50.78], [-6.05, 1.35, 49.22], [-3.56, 0.47, 48.33], [-5.5, 3.11, 47.37], [-3.01, 2.23, 46.49], [-4.54, 0.79, 44.95], [-2.58, 0.15, 44.93], [-5.35, 3.04, 41.91], [-3.39, 2.4, 41.9], [-4.92, 0.95, 40.35], [-2.43, 0.07, 39.48], [-4.37, 2.72, 38.51], [-1.88, 1.83, 37.64], [-3.41, 0.39, 36.09], [-6.43, 1.52, 36.07], [-4.22, 2.64, 33.05], [-2.26, 2.0, 33.05], [-3.79, 0.55, 31.5], [-6.28, 1.43, 30.65], [-3.24, 2.31, 29.64], [-5.74, 3.17, 28.8], [-0.08, 6.99, 27.23], [-5.27, 1.15, 27.29], [-5.4, 6.97, 50.77], [-10.59, 1.04, 50.78], [1.11, 6.65, 49.22], [-7.45, 5.77, 48.33], [-0.52, 1.35, 47.37], [-9.08, 0.47, 46.49], [-8.44, 6.09, 44.95], [-6.47, 5.45, 44.93], [-0.37, 1.28, 41.91], [-9.46, 0.63, 41.9], [-8.81, 6.25, 40.35], [-6.32, 5.37, 39.48], [-10.44, 0.95, 38.51], [-7.95, 0.07, 37.64], [-7.31, 5.69, 36.09], [0.73, 6.82, 36.07], [-10.29, 0.87, 33.05], [-8.33, 0.23, 33.05], [-7.68, 5.85, 31.5], [0.89, 6.75, 30.63], [-9.31, 0.56, 29.65], [-0.75, 1.42, 28.75], [-6.21, 5.26, 27.27], [1.9, 6.4, 27.28], [-0.42, 5.2, 50.77], [-3.44, 6.34, 50.78], [-4.96, 4.88, 49.22], [-2.47, 4.0, 48.33], [-4.41, 6.65, 47.37], [-1.92, 5.77, 46.49], [-3.46, 4.32, 44.95], [-1.49, 3.68, 44.93], [-4.26, 6.58, 41.91], [-2.3, 5.93, 41.9], [-3.83, 4.48, 40.35], [-1.34, 3.6, 39.48], [-3.29, 6.25, 38.51], [-0.8, 5.37, 37.64], [-2.33, 3.92, 36.09], [-5.34, 5.05, 36.07], [-3.14, 6.18, 33.05], [-1.17, 5.53, 33.05], [-2.7, 4.08, 31.5], [-5.18, 4.98, 30.62], [-2.16, 5.86, 29.65], [-4.64, 6.77, 28.79], [-1.18, 3.54, 27.19], [-4.21, 4.68, 27.21]], "largest_force_eV_per_A": 0.049}, "notes_on_the_results": {"warnings": ["The joined cell has rearranged, moving an atom of O in CaGe₂O₅ by 1.3 Å, and another search could end elsewhere.", "Alone, the slab of CaGe₂O₅ has rearranged, moving an atom of O by 1.3 Å, much as in the joined cell. Its bare levels are that slab's, and the work is measured against it."]}, "run_times": ["structure search with the learned potential PET-MAD and D3 (224 atoms): 732 s on 16 vCPUs (AMD EPYC).", "r²SCAN+rVV10 potentials and edges of a bulk crystal in our DFT code, 2 runs (8 to 16 atoms): 7 to 8 s each on 16 vCPUs (AMD EPYC).", "HSE06 band edges of a bulk crystal in our DFT code, 2 runs (8 to 16 atoms): 9 to 16 s each on 16 vCPUs (AMD EPYC).", "r²SCAN+rVV10 relaxation of a slab in our DFT code, 5 runs (96 to 224 atoms): 104 to 769 s each on 16 vCPUs (Intel Xeon).", "r²SCAN+rVV10 single point of a slab in our DFT code, 5 runs (96 to 224 atoms): 71 to 490 s each on 16 vCPUs (Intel Xeon)."]}